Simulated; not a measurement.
{"film": "amorphous InGaZnO₄", "defect": "one Cl in place of an O", "series": "Cl atoms in place of O in amorphous InGaZnO₄, from site to site", "method": "Plane-wave PAW DFT in our DFT code, at the one k-point (¼, ¼, ¼) and at the film's own fixed lattice. r²SCAN found the structures, with the middle of a smooth cutoff at 330 eV in the searches and then at 540 eV. HSE06, DD-PBE0 and HISS are single points at those structures, at 510 eV. DD-PBE0 has 1/ε∞ = 0.276 of exact exchange, by the film's calculated ε∞, and HISS is a double range-separated hybrid. An even number of electrons was relaxed without spin, and then tested for a lower magnetic state in r²SCAN, but not in the hybrids. \"HSE06, relaxed\" is no single point, but has each structure converged again in HSE06. At each charge DFT relaxed starting structures about the site. Where a first round of those gave a form of the wanted sort, with an even number of electrons, a learned potential proposed more. The lowest form of that sort was taken, which needn't be the lowest in the cell. Where hops were searched, it then settled, step by step, into any lower minimum that it reaches with its charge kept, either over less than 0.2 eV or, if that minimum is no hop away, by a way no higher than its lowest hop. The film wasn't annealed about it. At +1 it's the ion Cl⁻ at the chosen O's site, or within 2.5 Å of it. At −1, r²SCAN searched for a form that traps two further electrons on metals, of which one lies within 4.2 Å of that site or of the ion. Where there is none, or the level (+1/−1) lies over the conduction edge, it's a shallow donor as far as this search shows, and any such trap is at most metastable. Its starts had the ion at or beside its site, so that form and level are for an ion that has had no time to diffuse away. Parting into a neutral vacancy and a distant ion is often lower, and is estimated apart, where both were calculated. That adds the vacancy's formation energy to that of the added ion that is its cell's lowest in r²SCAN, with no interaction or barrier. Charge 0 wasn't searched, since all three traps of one electron that we tested gave it to the band in a larger cell. A hop moves the defect by over 1.5 Å, or changes which anions are bonded to each other. It keeps its charge all the way, and in r²SCAN has a barrier back of at least 0.15 eV. Ways on which the charge leaves for a band weren't aimed at, and don't count. A move of under 2.5 Å counts only if the ion both loses a metal and gains one. Changing places with an O was hardly searched. A hop may only cross the void that it's in, and leaving that can take several times as much, so the lowest doesn't show how mobile it is. Its hops were aimed at places between the film's atoms. Most leave its own site vacant, though an O may move in. Those by way of a second vacancy, which may be far lower, weren't searched. A hop's barrier is r²SCAN's highest saddle over the start, with no zero-point energy or correction for images. Where it has several, those within 0.1 eV of that one were tested too, and some lower ones, as where its prefactor is large. Its rate adds the waiting time over any of them that lengthens the wait by a quarter or more in some method. An untested one may still be the slowest. A rate is along that one way, and counts no time in any minimum but the start. A hop's end may fall further. A single hop may be undone, so these aren't the activation energies of diffusion. Climbing-image nudged elastic bands (NEBs) ran towards the likeliest neighbouring minima. A saddle was sought at each hump, and any that converged was relaxed down both sides, until saddles, or NEBs with no hump, joined the two ends, or a few rounds had run. The lowest hops found are given, with each sort of end in turn. Rates are from harmonic transition-state theory with quantum modes and no thermal expansion, times Skodje and Truhlar's tunnelling factor for a parabolic barrier. A prefactor is one saddle's rate divided by exp(−barrier/kT), so it includes the zero-point energy, which the barrier leaves out. Every method's rate has r²SCAN's prefactor, in which any other mode within 15 cm⁻¹ of zero counts as 15. The modes are the whole cell's, at the lower cutoff. Structures and charges are r²SCAN's. A way that was still unjoined after a few rounds of NEBs was dropped, unless those put it under every joined hop, in which case more were run. In, Ga and Zn count as bonded to O, F or N within 2.65, 2.35 and 2.5 Å, and to Cl within 0.35 more. Two anions are bonded within 2.1 Å, or 2.3 with Cl. A metal's count of O leaves out an added O₂. Its bond to O is broken or made if it passes that length by 0.15 Å on both sides.", "film's_making": "The film is modelled by 8 cubic, periodic and stoichiometric cells of 168 atoms, with no surface and no hydrogen of their own. A learned potential cooled each from a melt, at 10 K/ps from 1,900 to 700 K, at no pressure. r²SCAN relaxed the cells to zero pressure, though a cube keeps a shear stress of about 1 GPa, and aged them: it put a vacancy (neutral, and +2) or a proton at each O, or a hydride beside each metal atom, relaxed, undid that and relaxed again, and kept any form that was over 0.04 eV lower with no O–O or metal–metal bond. A wider search can still find lower ones. A sputtered or ALD film isn't made so, and its structure may differ.", "known_errors": "At 14 sites of seven such defects in two compositions, r²SCAN's search was repeated with about twice the starts and paths. Two, of F and Cl in an O's place, found lower starts and hadn't ended. Of the others' 14 lowest barriers, eight stayed within 0.05 eV, and six fell, by 3 to 23%, so a lower hop is often missed. Converged again in cells four times as large, in r²SCAN at the lower cutoff, 13 barriers moved by 0.06 eV (root mean square; 4% of their mean), and one of them by about 20%. Another, which moves 26 atoms, didn't converge there. At the same structures, 94 r²SCAN barriers, none of them O₂'s, differed in VASP by 0.05 eV (root mean square; 4% of their mean), and the oxide ion's by 9%. Against the RPA at the same structures, 131 barriers of F, Cl, N₂ and the oxide ion differed by 8% in r²SCAN, 4% in HSE06, 5% in DD-PBE0 and 14% in HISS (root mean squares, over their mean of 1.3 eV). These defects' prefactors weren't tested, and nor was the harmonic approximation.", "lab_check": "We know of no measured barrier or rate that is surely this defect's, so these values are unchecked.", "cell": {"atoms": "In24 Ga24 Zn24 O96", "side_Å": 12.96, "film's_density_g/cm³": 5.84}, "site": "cell 4, site 162 (InGaZn), an O that was chosen at random, apart from its cell's others", "charges": [{"charge": "+1", "start": {"it_is": "a chloride ion", "its_anions": [{"atom": "Cl", "its_metals_(and_how_many_O_each_has)": "Ga at 2.35 Å (3 O), Zn at 2.47 Å (4 O), In at 2.63 Å (5 O)", "Bader_charge_e": -0.67}]}, "search": "54 relaxations at neighbouring places, 48 NEBs and 45 saddles, some of which may be the same", "hops": [{"hop": "Cl moves to another place", "its_move_Å": 3.29, "its_metals": {"kept": "none", "lost": "InGaZn", "gained": "In2GaZn"}, "from_its_site_at_the_start_and_the_end_Å": [0.1, 3.2], "an_O_ends_within_1_Å_of_where_it_was": false, "saddles_on_the_way": 2, "film's_change": {"furthest_move": "Cl by 3.29 Å", "move_over_0.5_Å": "1 Cl, 6 O, 3 Ga and 2 Zn", "bonds_broken": "2 In–O and 3 Ga–O", "bonds_made": "1 In–O, 6 Ga–O and 2 Zn–O"}, "saddle": {"its_unstable_mode_moves_most": "Cl", "its_anions": [{"atom": "Cl", "its_metals_(and_how_many_O_each_has)": "Ga at 2.47 Å (4 O), Ga at 2.51 Å (4 O), In at 2.56 Å (4 O), Zn at 2.78 Å (4 O)", "Bader_charge_e": -0.68}], "atoms_within_3.5_Å_of_the_moving_Cl_xyz": "Cl 0.00 0.00 0.00; Ga -0.68 0.88 -2.20; Ga 0.37 -1.96 -1.52; In 1.36 -1.55 1.52; Zn 0.71 1.89 1.91; O 0.56 0.08 2.73; O -0.91 2.43 -1.17; O 0.33 -0.63 -2.77; O -1.26 1.92 1.73; O 1.73 -2.35 -0.34; O -1.25 -2.62 -0.82; O -2.32 0.01 -2.02; In -1.59 0.02 2.81; O 1.96 2.59 0.65; O -0.22 -2.70 2.19", "imaginary_wavenumber_cm⁻¹": 45}, "end": {"it_is": "a chloride ion", "its_anions": [{"atom": "Cl", "its_metals_(and_how_many_O_each_has)": "Ga at 2.47 Å (4 O), In at 2.49 Å (4 O), Zn at 2.70 Å (4 O), In at 2.80 Å (5 O)", "Bader_charge_e": -0.66}]}, "end_over_the_start_eV": {"r²SCAN": 0.76, "HSE06": 0.93, "DD-PBE0": 0.98, "HISS": 1.26, "HSE06, relaxed": 0.94}, "barrier_eV": {"r²SCAN": 1.04, "HSE06": 1.19, "DD-PBE0": 1.24, "HISS": 1.51, "HSE06, relaxed": 1.19}, "barrier's_range_across_methods": {"eV": 0.47, "percent_of_their_mean": 38}, "zero-point_change_eV": -0.08, "rates": {"100 °C": {"prefactor_THz": 84.0, "log10_of_the_rate_per_second": {"r²SCAN": -0.1, "HSE06": -2.2, "DD-PBE0": -2.8, "HISS": -6.5, "HSE06, relaxed": -2.2}, "range_in_decades": 6.4}, "250 °C": {"prefactor_THz": 59.0, "log10_of_the_rate_per_second": {"r²SCAN": 3.8, "HSE06": 2.3, "DD-PBE0": 1.8, "HISS": -0.8, "HSE06, relaxed": 2.3}, "range_in_decades": 4.6}, "400 °C": {"prefactor_THz": 51.0, "log10_of_the_rate_per_second": {"r²SCAN": 5.9, "HSE06": 4.8, "DD-PBE0": 4.4, "HISS": 2.4, "HSE06, relaxed": 4.8}, "range_in_decades": 3.5}}}], "barriers_of_the_other_hops_that_were_found,_in_r²SCAN_at_the_lower_cutoff_eV": [1.38, 2.48, 3.39], "notes": ["While its hops were searched, it settled 0.17 eV under the first search's lowest form, in r²SCAN, and they start from there.", "r²SCAN's search also met a minimum 0.33 eV under the start, with the defect 3.0 Å away and 14 of the atoms moved by over 0.5 Å. That may be a gain of the film's own."]}], "note_on_the_runs": "A run of rough relaxations has up to four, with the time of all and the steps of the longest.", "run_times": ["rough r²SCAN relaxations of a search, in our DFT code, 15 runs (168 atoms): 340 to 2,793 s each on 4 vCPUs (AMD EPYC, Intel Xeon).", "rough r²SCAN bands, with their saddles and descents, in our DFT code, 48 runs (168 atoms): 194 to 8,275 s each on 4 vCPUs (AMD EPYC, Intel Xeon).", "r²SCAN saddle search and single point, in our DFT code (168 atoms): 447 s on 8 vCPUs (Intel Xeon).", "single points in HSE06, DD-PBE0, HISS, with the search for lower states, in our DFT code, 2 runs (168 atoms): 43 to 55 s each on one H100.", "HSE06 saddle search and single point, in our DFT code (168 atoms): 29 s on one H100.", "r²SCAN relaxation and single point, in our DFT code (168 atoms): 241 s on 8 vCPUs (AMD EPYC).", "HSE06 relaxation and single point, in our DFT code (168 atoms): 46 s on one H100.", "the whole cell's rough r²SCAN force constants, by finite differences, in our DFT code, 2 runs (168 atoms): 194 to 228 s each on one H100."]}